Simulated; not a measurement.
{"material": "I-42d SiO₂(110) on I4/mmm Sr₂TiO₄(110)", "family": "junctions of semiconductors and insulators", "design": {"substrate": "Sr2TiO4", "film": "SiO2 I-42d", "fit": 1}, "method": "One abrupt interface between two stoichiometric slabs in vacuum, at 0 K, with the film strained to the substrate. Indices are on the axes of each space group's standard setting. Each crystal was relaxed beforehand in r²SCAN+rVV10 in VASP. The learned potential PET-MAD ranked its faces and endings, and with D3 chose the arrangement, and but for magnetic metals and some other magnets set the film's thinning and inner displacements and each slab's far face, which DFT holds as they are. r²SCAN+rVV10 in our DFT code (PAW, 480 eV, dipole correction) relaxed up to 6 Å on each side of the interface, and the same atoms of each slab alone, for up to three pairs of endings. The values are those of the pair with the highest work of separation less the cost of its two cuts, which is the potential's less what the bare slabs gain in DFT. That pair's bare film is then compared, by its shape, with a table, made once beforehand, of the substrates that this library's calculations relaxed for the same cut of its face. Here the most like of them lies clearly above the lowest in a cell that tiles this one, of those with no more paired anions. So the film is also started from that lowest slab, strained to fit, and relaxed and run in the same way as the search's. It ends 0.92 J/m² lower, so the work of separation, the film's bare levels and the dipole are that film's. The field that carries the film's band edges to the interface in the joined cell is still fitted with the search's own film. Band edges are those of the unstrained bulk crystals in HSE06, plus any spin–orbit shift, lined up by the atoms' potentials in each slab's middle, and followed to the interface along any field there. The spin–orbit shifts of Sr₂TiO₄ are from r²SCAN in VASP.", "check_against_measurements": {"summary": "The valence offsets were compared with published measurements on 103 pairs, whatever face was measured, and the conduction offsets on 40, many of them derived from measured gaps. They were 0.91 and 0.93 eV off (root mean square). Half of the valence offsets were within 0.38 eV, but 19 missed by over 1 eV, and the worst by 3.9 eV. Sorted afterwards, those with a face that is said to be made neutral by a partly filled plane, or with a warning of a field, did no better than predicting no change, and those with a gap of over 6 eV were about 1.2 eV off. The work and the dipole are unchecked. About a fifth of the library was added after this comparison: most of its magnets, ordered alloys and semimetals, every crystal of over 24 atoms, and those with Pr, Nd or a noble gas.", "properties": {"valence offset": {"bar": "missed, with a mean error in a change of 0.92 eV, against a bar of 0.35 and 1.76 for predicting no change", "least_change_taken_as_resolved": "0.95 eV"}, "conduction offset": {"bar": "missed, with a mean error in a change of 0.70 eV, against a bar of 0.35 and 1.42 for predicting no change", "least_change_taken_as_resolved": "0.95 eV"}}}, "known_limit": "Our DFT code often warns that a k-mesh, which is shifted off Γ, lacks the crystal's symmetry. For 107 bulk crystals with that warning, the HSE06 gaps were within 0.1 eV of VASP's. Its effect on the slabs is untested.", "warnings": ["Nothing tests how far the two crystals would react in time, or whether this interface could be grown. Other faces, endings or oxygen contents can give very different values."], "caution": "Some of these results are doubtful; see the notes after them.", "substrate": {"formula": "Sr2TiO4", "space_group": "I4/mmm", "lattice_lengths_A": [3.881, 3.881, 12.579], "face": "(110)", "cells_in_the_ending": 1, "outer_planes_before_relaxing": "O, Sr₂TiO₂ at 1.4 Å, O₂ at 2.7 Å (the cut goes through a plane of O₂, and leaves it partly filled, with O)", "on_the_relaxed_bare_face": "each element's outermost atom lies at a depth of 0.0 Å for O, 1.1 Å for Ti and 1.1 Å for Sr", "hse06_gap_eV": 3.53, "r2scan_rvv10_gap_without_spin_orbit_coupling_eV": 2.43, "spin_orbit_coupling_included": true, "bare_ionisation_energy_eV": 6.52, "bare_electron_affinity_eV": 2.99}, "film": {"formula": "SiO2", "space_group": "I-42d", "lattice_lengths_A": [4.886, 4.886, 7.298], "face": "(110)", "cells_in_the_ending": 1, "outer_planes_before_relaxing": "O, Si at 0.5 Å, O at 1.0 Å, O at 1.7 Å", "on_the_relaxed_bare_face": "each element's outermost atom lies at a depth of 0.0 Å for O and 1.2 Å for Si", "note": "The lattice lengths are the unstrained crystal's, and the bare levels the strained film's.", "hse06_gap_eV": 7.83, "r2scan_rvv10_gap_without_spin_orbit_coupling_eV": 6.53, "spin_orbit_coupling_included": false, "bare_ionisation_energy_eV": 9.65, "bare_electron_affinity_eV": 1.82}, "fit": "4 cells of SiO₂(110) on 3 of Sr₂TiO₄(110), with [1-10] along [1-1-1], in 103.6 Å² and 279 atoms; the film is strained by +3.6% and −0.9% in the plane and −2.1% along its normal", "values": {"valence_offset_eV": -2.18, "conduction_offset_eV": 2.11, "work_of_separation_J_per_m2": 1.11, "shortest_distance_across_A": 1.62, "interface_dipole_eV": 0.94, "alignment": "straddling (type I), with the lower conduction edge in Sr₂TiO₄ and the higher valence edge in Sr₂TiO₄"}, "standard_errors": {}, "definitions": {"valence_offset_eV": "The film's valence edge less the substrate's.", "conduction_offset_eV": "The film's conduction edge less the substrate's.", "work_of_separation_J_per_m2": "The energy to part the interface into two relaxed slabs, with the film still strained.", "shortest_distance_across_A": "The shortest distance between an atom of the substrate and one of the film.", "interface_dipole_eV": "How far joining raises the film's levels against the substrate's, from where a common vacuum level puts them."}, "search": ["the learned potential PET-MAD, with D3's dispersion, relaxed 32 placings, and has a work of separation of 2.09 J/m² for this one, against its own bare slabs", "Sr₂TiO₄ ends, before relaxing and in one cell of its face, in O, Sr₂TiO₂ at 1.4 Å, O₂ at 2.7 Å (the cut goes through a plane of O₂, and leaves it partly filled, with O)", "SiO₂ ends, before relaxing and in one cell of its face, in O, Si at 0.5 Å, O at 1.0 Å, O at 1.7 Å"], "other_endings": [], "bonding": "shortest distance across 1.62 Å (Si–O, the film's atom first); contacts within 1.17 times their covalent radii and 0.7 Å of both atoms' shortest: Si–O 2.9 per nm² at 1.62–1.64 Å, O–Ti 1.9 per nm² at 2.11–2.19 Å, O–Sr 6.8 per nm² at 2.40–3.02 Å", "structure": {"cell_A": [[2.744, 6.289, 0.0], [-13.722, 6.289, 0.0], [0.0, 0.0, 51.2]], "symbols": "O Sr Sr Ti O O O O Sr Sr Ti O O O O Sr Sr Ti O O O O Sr Sr Ti O O O O Sr Sr Ti O O O O Sr Sr Ti O O O O Sr Sr Ti O O O O Sr Sr Ti O O O O Sr Sr Ti O O O O Sr Sr Ti O O O O Sr Sr Ti O O O O Sr Sr Ti O O O O Sr Sr Ti O O O O Sr Sr Ti O O O O Sr Sr Ti O O O O Sr Sr Ti O O O O Sr Sr Ti O O O O Sr Sr Ti O O O O Sr Sr Ti O O O O Sr Sr Ti O O O O Sr Sr Ti O O O O Si O O Si O O Si O O Si O O Si O O Si O O Si O O Si O O Si O O Si O O Si O O Si O O Si O O Si O O Si O O Si O O Si O O Si O O Si O O Si O O Si O O Si O O Si O O Si O O Si O O Si O O Si O O Si O O Si O O Si O O Si O O Si O O Si O O Si O O Si O O Si O O Si O O Si O O Si O O Si O O Si O O Si O O Si O O Si O", "substrate_atoms": 147, "positions_from_the_learned_potential_A": [[-4.45, 6.29, 6.79], [-8.3, 10.68, 7.93], [-5.56, 8.19, 7.93], [-8.5, 6.29, 7.85], [-8.08, 8.18, 7.85], [-8.08, 4.4, 7.85], [-6.69, 6.29, 9.14], [-3.97, 6.29, 9.4], [-8.22, 4.47, 10.65], [-8.23, 8.11, 10.65], [-5.53, 6.29, 10.6], [-5.46, 8.29, 10.61], [-8.21, 10.58, 10.61], [-4.13, 6.29, 12.04], [-6.87, 6.29, 11.96], [-8.23, 10.75, 13.37], [-5.49, 8.12, 13.37], [-8.23, 6.29, 13.37], [-8.23, 8.28, 13.37], [-8.23, 4.3, 13.37], [-6.86, 6.29, 14.74], [-4.12, 6.29, 14.74], [-8.23, 4.46, 16.11], [-8.23, 8.12, 16.11], [-5.49, 6.29, 16.11], [-5.49, 8.28, 16.11], [-8.23, 10.59, 16.11], [-4.12, 6.29, 17.48], [-6.86, 6.29, 17.48], [-8.23, 10.75, 18.86], [-5.49, 8.12, 18.86], [-8.23, 6.29, 18.86], [-8.23, 8.28, 18.86], [-8.23, 4.3, 18.86], [-6.83, 6.31, 20.23], [-4.05, 6.3, 20.29], [-8.23, 4.56, 21.56], [-8.32, 8.13, 21.52], [-5.51, 6.27, 21.65], [-5.38, 8.31, 21.53], [-8.16, 10.61, 21.57], [-4.22, 6.28, 23.34], [-6.86, 6.38, 22.94], [-8.22, 10.74, 24.21], [-5.78, 8.46, 23.92], [-8.3, 6.47, 24.38], [-8.22, 8.34, 24.05], [-8.13, 4.56, 24.28], [-4.42, 7.88, 25.87], [-9.94, 6.29, 6.79], [-0.07, 4.39, 7.93], [-11.04, 8.19, 7.93], [2.47, 6.29, 7.85], [0.15, 1.89, 7.85], [-10.83, 10.69, 7.85], [-12.18, 6.29, 9.14], [-9.46, 6.29, 9.4], [-10.97, 10.76, 10.65], [0.01, 1.82, 10.65], [-11.02, 6.29, 10.6], [-10.95, 8.29, 10.61], [0.03, 4.29, 10.61], [-9.62, 6.29, 12.04], [-12.36, 6.29, 11.96], [-0.0, 4.46, 13.37], [-10.98, 8.12, 13.37], [0.0, 0.0, 13.37], [-0.0, 1.99, 13.37], [-10.98, 10.59, 13.37], [-12.35, 6.29, 14.74], [-9.61, 6.29, 14.74], [-10.98, 10.75, 16.11], [-0.0, 1.83, 16.11], [-10.98, 6.29, 16.11], [-10.98, 8.28, 16.11], [0.0, 4.3, 16.11], [-9.61, 6.29, 17.48], [-12.35, 6.29, 17.48], [-0.0, 4.46, 18.86], [-10.98, 8.12, 18.86], [0.0, 0.0, 18.86], [-0.0, 1.99, 18.86], [-10.98, 10.59, 18.86], [-12.34, 6.27, 20.22], [-9.59, 6.3, 20.21], [-11.02, 10.73, 21.52], [-0.09, 1.73, 21.61], [-11.01, 6.31, 21.62], [-11.0, 8.27, 21.53], [-0.11, 4.21, 21.57], [-9.6, 6.34, 22.94], [-12.33, 6.33, 22.99], [-0.68, 4.22, 24.21], [-11.2, 8.23, 24.28], [-11.03, 12.25, 24.39], [-0.15, 1.64, 24.43], [-10.64, 10.49, 23.95], [-9.79, 6.53, 25.58], [1.04, 6.29, 6.79], [-5.55, 4.39, 7.93], [-2.81, 1.9, 7.93], [-3.02, 6.29, 7.85], [-2.59, 8.18, 7.85], [-2.59, 4.4, 7.85], [-1.2, 6.29, 9.14], [1.52, 6.29, 9.4], [-2.73, 4.47, 10.65], [-2.74, 8.11, 10.65], [-0.04, 6.29, 10.6], [-2.71, 2.0, 10.61], [-5.46, 4.29, 10.61], [1.36, 6.29, 12.04], [-1.39, 6.29, 11.96], [-5.49, 4.46, 13.37], [-2.74, 1.83, 13.37], [-2.74, 6.29, 13.37], [-2.74, 8.28, 13.37], [-2.74, 4.3, 13.37], [-1.37, 6.29, 14.74], [1.37, 6.29, 14.74], [-2.74, 4.46, 16.11], [-2.74, 8.12, 16.11], [-0.0, 6.29, 16.11], [-2.74, 1.99, 16.11], [-5.49, 4.3, 16.11], [1.37, 6.29, 17.48], [-1.37, 6.29, 17.48], [-5.49, 4.46, 18.86], [-2.74, 1.83, 18.86], [-2.74, 6.29, 18.86], [-2.74, 8.28, 18.86], [-2.74, 4.3, 18.86], [-1.34, 6.29, 20.17], [1.38, 6.25, 20.22], [-2.79, 4.47, 21.51], [-2.7, 8.14, 21.55], [-0.07, 6.22, 21.66], [-2.71, 1.94, 21.65], [-5.43, 4.37, 21.54], [1.35, 6.09, 23.01], [-1.46, 6.2, 22.87], [-5.59, 4.59, 24.7], [-2.77, 1.35, 24.57], [-3.11, 7.08, 24.68], [-2.51, 8.6, 23.98], [-1.81, 6.32, 25.53], [1.08, 5.14, 25.51], [-9.44, 11.3, 44.41], [-9.43, 10.03, 43.59], [-10.63, 9.0, 43.33], [-8.19, 9.53, 42.68], [-6.87, 10.29, 42.13], [1.64, 3.86, 41.51], [-10.98, 7.82, 40.99], [-10.71, 6.35, 40.38], [-12.11, 5.69, 39.91], [1.97, 4.9, 39.13], [-10.39, 11.91, 38.66], [-8.68, 8.69, 38.17], [-9.7, 11.05, 37.48], [-9.36, 9.55, 36.98], [-10.73, 8.83, 36.52], [-8.33, 9.61, 35.74], [-6.96, 10.34, 35.28], [1.62, 3.98, 34.79], [-11.07, 7.91, 34.09], [-10.73, 6.41, 33.6], [-12.1, 5.68, 33.14], [1.97, 4.9, 32.36], [-10.39, 11.91, 31.9], [-8.74, 8.67, 31.4], [-9.71, 11.04, 30.7], [-9.4, 9.53, 30.2], [-10.79, 8.89, 29.67], [-8.31, 9.45, 29.01], [-7.02, 10.12, 28.31], [1.51, 3.9, 27.82], [-11.19, 7.8, 27.32], [-10.96, 6.32, 26.69], [-12.26, 5.89, 25.85], [-2.58, 8.15, 44.41], [-2.57, 6.88, 43.59], [-3.77, 5.86, 43.33], [-1.33, 6.38, 42.68], [-0.01, 7.14, 42.13], [-5.23, 7.0, 41.51], [-4.12, 4.67, 40.99], [-3.85, 3.21, 40.38], [-5.24, 2.55, 39.91], [-4.9, 8.04, 39.13], [-3.53, 8.76, 38.66], [-1.81, 5.55, 38.17], [-2.84, 7.91, 37.48], [-2.5, 6.41, 36.98], [-3.87, 5.68, 36.52], [-1.46, 6.47, 35.74], [-0.1, 7.19, 35.28], [-5.24, 7.12, 34.79], [-4.21, 4.76, 34.09], [-3.87, 3.26, 33.6], [-5.24, 2.54, 33.14], [-4.9, 8.04, 32.36], [-3.53, 8.76, 31.9], [-1.71, 5.57, 31.37], [-2.84, 7.93, 30.73], [-2.43, 6.46, 30.23], [-3.74, 5.63, 29.81], [-1.5, 6.78, 28.95], [-0.07, 7.44, 28.59], [-5.29, 7.01, 28.16], [-3.9, 4.9, 27.32], [-2.61, 3.91, 26.91], [-2.84, 3.61, 25.35], [-7.38, 6.58, 44.41], [-7.37, 5.31, 43.59], [-8.57, 4.28, 43.33], [-6.13, 4.81, 42.68], [-4.81, 5.57, 42.13], [-10.03, 5.43, 41.51], [-6.18, 9.39, 40.99], [-5.9, 7.92, 40.38], [-7.3, 7.26, 39.91], [-9.7, 6.47, 39.13], [-8.33, 7.19, 38.66], [-6.62, 3.98, 38.17], [-7.64, 6.33, 37.48], [-7.3, 4.83, 36.98], [-8.67, 4.11, 36.52], [-6.27, 4.9, 35.74], [-4.9, 5.62, 35.28], [-10.05, 5.55, 34.79], [-6.27, 9.48, 34.09], [-5.93, 7.98, 33.6], [-7.3, 7.26, 33.14], [-9.7, 6.47, 32.36], [-8.33, 7.19, 31.9], [-6.72, 3.93, 31.34], [-7.68, 6.27, 30.68], [-7.29, 4.8, 30.1], [-8.6, 4.14, 29.39], [-6.11, 4.76, 28.97], [-4.75, 5.54, 28.57], [-10.35, 5.22, 27.7], [-6.48, 9.11, 27.13], [-5.78, 7.66, 26.77], [-6.71, 6.74, 25.8], [-0.52, 3.44, 44.41], [-0.51, 2.16, 43.59], [-1.71, 1.14, 43.33], [-12.99, 7.95, 42.68], [-11.67, 8.72, 42.13], [-3.17, 2.28, 41.51], [0.69, 6.25, 40.99], [0.96, 4.78, 40.38], [-0.44, 4.12, 39.91], [-2.84, 3.32, 39.13], [-1.47, 4.05, 38.66], [0.24, 0.83, 38.17], [-0.78, 3.19, 37.48], [-0.44, 1.69, 36.98], [-1.81, 0.97, 36.52], [0.59, 1.75, 35.74], [-11.76, 8.76, 35.28], [-3.19, 2.4, 34.79], [0.59, 6.33, 34.09], [0.93, 4.83, 33.6], [-0.44, 4.11, 33.14], [-2.84, 3.32, 32.36], [-1.47, 4.05, 31.9], [0.26, 0.83, 31.4], [-0.71, 3.25, 30.72], [-0.45, 1.73, 30.27], [-1.91, 1.14, 29.92], [0.52, 1.74, 28.97], [-11.85, 8.75, 28.46], [-2.87, 2.61, 27.88], [0.64, 6.43, 27.56], [0.53, 4.92, 27.03], [-1.0, 4.29, 27.11]], "relaxed_positions_A": [[-4.45, 6.29, 6.79], [-8.3, 10.68, 7.93], [-5.56, 8.19, 7.93], [-8.5, 6.29, 7.85], [-8.08, 8.18, 7.85], [-8.08, 4.4, 7.85], [-6.69, 6.29, 9.14], [-3.97, 6.29, 9.4], [-8.22, 4.47, 10.65], [-8.23, 8.11, 10.65], [-5.53, 6.29, 10.6], [-5.46, 8.29, 10.61], [-8.21, 10.58, 10.61], [-4.13, 6.29, 12.04], [-6.87, 6.29, 11.96], [-8.23, 10.75, 13.37], [-5.49, 8.12, 13.37], [-8.23, 6.29, 13.37], [-8.23, 8.28, 13.37], [-8.23, 4.3, 13.37], [-6.86, 6.29, 14.74], [-4.12, 6.29, 14.74], [-8.23, 4.46, 16.11], [-8.23, 8.12, 16.11], [-5.49, 6.29, 16.11], [-5.49, 8.28, 16.11], [-8.23, 10.59, 16.11], [-4.12, 6.29, 17.48], [-6.86, 6.29, 17.48], [-8.23, 10.75, 18.86], [-5.49, 8.12, 18.86], [-8.23, 6.29, 18.86], [-8.23, 8.28, 18.86], [-8.23, 4.3, 18.86], [-6.83, 6.31, 20.24], [-4.06, 6.3, 20.3], [-8.22, 4.55, 21.55], [-8.32, 8.14, 21.52], [-5.5, 6.27, 21.64], [-5.39, 8.32, 21.54], [-8.17, 10.6, 21.57], [-4.21, 6.3, 23.33], [-6.86, 6.37, 22.95], [-8.22, 10.73, 24.2], [-5.77, 8.44, 23.94], [-8.3, 6.46, 24.36], [-8.22, 8.34, 24.05], [-8.13, 4.54, 24.26], [-4.39, 7.87, 25.87], [-9.94, 6.29, 6.79], [-0.07, 4.39, 7.93], [-11.04, 8.19, 7.93], [2.47, 6.29, 7.85], [0.15, 1.89, 7.85], [-10.83, 10.69, 7.85], [-12.18, 6.29, 9.14], [-9.46, 6.29, 9.4], [-10.97, 10.76, 10.65], [0.01, 1.82, 10.65], [-11.02, 6.29, 10.6], [-10.95, 8.29, 10.61], [0.03, 4.29, 10.61], [-9.62, 6.29, 12.04], [-12.36, 6.29, 11.96], [0.0, 4.46, 13.37], [-10.98, 8.12, 13.37], [0.0, 0.0, 13.37], [0.0, 1.99, 13.37], [-10.98, 10.59, 13.37], [-12.35, 6.29, 14.74], [-9.61, 6.29, 14.74], [-10.98, 10.75, 16.11], [0.0, 1.83, 16.11], [-10.98, 6.29, 16.11], [-10.98, 8.28, 16.11], [0.0, 4.3, 16.11], [-9.61, 6.29, 17.48], [-12.35, 6.29, 17.48], [0.0, 4.46, 18.86], [-10.98, 8.12, 18.86], [0.0, 0.0, 18.86], [0.0, 1.99, 18.86], [-10.98, 10.59, 18.86], [-12.35, 6.27, 20.22], [-9.59, 6.3, 20.21], [-11.03, 10.72, 21.52], [-0.08, 1.73, 21.61], [-11.01, 6.3, 21.61], [-11.01, 8.27, 21.54], [-0.11, 4.21, 21.56], [-9.6, 6.34, 22.95], [-12.34, 6.31, 22.99], [-0.64, 4.24, 24.21], [-11.17, 8.21, 24.25], [-11.02, 12.27, 24.37], [-0.14, 1.66, 24.39], [-10.65, 10.49, 23.95], [-9.78, 6.53, 25.58], [1.04, 6.29, 6.79], [-5.55, 4.39, 7.93], [-2.81, 1.9, 7.93], [-3.02, 6.29, 7.85], [-2.59, 8.18, 7.85], [-2.59, 4.4, 7.85], [-1.2, 6.29, 9.14], [1.52, 6.29, 9.4], [-2.73, 4.47, 10.65], [-2.74, 8.11, 10.65], [-0.04, 6.29, 10.6], [-2.71, 2.0, 10.61], [-5.46, 4.29, 10.61], [1.36, 6.29, 12.04], [-1.39, 6.29, 11.96], [-5.49, 4.46, 13.37], [-2.74, 1.83, 13.37], [-2.74, 6.29, 13.37], [-2.74, 8.28, 13.37], [-2.74, 4.3, 13.37], [-1.37, 6.29, 14.74], [1.37, 6.29, 14.74], [-2.74, 4.46, 16.11], [-2.74, 8.12, 16.11], [0.0, 6.29, 16.11], [-2.74, 1.99, 16.11], [-5.49, 4.3, 16.11], [1.37, 6.29, 17.48], [-1.37, 6.29, 17.48], [-5.49, 4.46, 18.86], [-2.74, 1.83, 18.86], [-2.74, 6.29, 18.86], [-2.74, 8.28, 18.86], [-2.74, 4.3, 18.86], [-1.34, 6.29, 20.18], [1.38, 6.26, 20.23], [-2.79, 4.46, 21.5], [-2.69, 8.14, 21.55], [-0.08, 6.22, 21.66], [-2.71, 1.94, 21.69], [-5.43, 4.37, 21.56], [1.34, 6.08, 23.01], [-1.47, 6.18, 22.87], [-5.6, 4.59, 24.64], [-2.76, 1.4, 24.5], [-3.07, 7.07, 24.67], [-2.49, 8.6, 23.98], [-1.76, 6.35, 25.55], [1.08, 5.18, 25.54], [-9.43, 11.32, 44.41], [-9.42, 10.05, 43.6], [-10.62, 9.02, 43.34], [-8.18, 9.55, 42.68], [-6.86, 10.31, 42.14], [1.65, 3.88, 41.52], [-10.97, 7.84, 41.0], [-10.7, 6.37, 40.39], [-12.09, 5.71, 39.92], [1.98, 4.92, 39.13], [-10.38, 11.93, 38.67], [-8.67, 8.71, 38.18], [-9.69, 11.07, 37.48], [-9.35, 9.57, 36.99], [-10.72, 8.85, 36.53], [-8.32, 9.63, 35.75], [-6.95, 10.36, 35.29], [1.63, 3.99, 34.79], [-11.06, 7.93, 34.1], [-10.72, 6.42, 33.61], [-12.09, 5.7, 33.14], [1.98, 4.92, 32.37], [-10.38, 11.93, 31.9], [-8.73, 8.7, 31.43], [-9.69, 11.06, 30.71], [-9.38, 9.54, 30.21], [-10.78, 8.9, 29.7], [-8.29, 9.45, 29.03], [-7.0, 10.11, 28.32], [1.54, 3.86, 27.81], [-11.16, 7.77, 27.37], [-10.94, 6.31, 26.69], [-12.26, 5.9, 25.85], [-2.57, 8.17, 44.41], [-2.56, 6.9, 43.6], [-3.76, 5.87, 43.34], [-1.32, 6.4, 42.68], [0.0, 7.16, 42.14], [-5.22, 7.02, 41.52], [-4.11, 4.69, 41.0], [-3.84, 3.23, 40.39], [-5.23, 2.57, 39.92], [-4.88, 8.06, 39.13], [-3.52, 8.78, 38.67], [-1.8, 5.57, 38.18], [-2.83, 7.93, 37.48], [-2.49, 6.42, 36.99], [-3.86, 5.7, 36.53], [-1.45, 6.49, 35.75], [-0.09, 7.21, 35.29], [-5.23, 7.14, 34.79], [-4.2, 4.78, 34.1], [-3.86, 3.28, 33.61], [-5.23, 2.56, 33.14], [-4.88, 8.06, 32.37], [-3.52, 8.78, 31.9], [-1.69, 5.59, 31.4], [-2.82, 7.94, 30.74], [-2.41, 6.47, 30.25], [-3.73, 5.63, 29.86], [-1.5, 6.78, 28.96], [-0.06, 7.42, 28.61], [-5.24, 7.01, 28.18], [-3.86, 4.87, 27.37], [-2.59, 3.9, 26.91], [-2.82, 3.64, 25.35], [-7.37, 6.6, 44.41], [-7.36, 5.33, 43.6], [-8.56, 4.3, 43.34], [-6.12, 4.83, 42.68], [-4.8, 5.59, 42.14], [-10.02, 5.45, 41.52], [-6.16, 9.41, 41.0], [-5.89, 7.94, 40.39], [-7.29, 7.28, 39.92], [-9.69, 6.49, 39.13], [-8.32, 7.21, 38.67], [-6.61, 3.99, 38.18], [-7.63, 6.35, 37.48], [-7.29, 4.85, 36.99], [-8.66, 4.13, 36.53], [-6.26, 4.92, 35.75], [-4.89, 5.64, 35.29], [-10.04, 5.57, 34.79], [-6.26, 9.5, 34.1], [-5.92, 8.0, 33.61], [-7.29, 7.28, 33.14], [-9.69, 6.49, 32.37], [-8.32, 7.21, 31.9], [-6.71, 3.96, 31.37], [-7.67, 6.3, 30.69], [-7.28, 4.82, 30.12], [-8.59, 4.16, 29.41], [-6.09, 4.77, 29.0], [-4.72, 5.54, 28.6], [-10.34, 5.19, 27.69], [-6.44, 9.1, 27.16], [-5.74, 7.64, 26.78], [-6.69, 6.72, 25.83], [-0.51, 3.46, 44.41], [-0.5, 2.18, 43.6], [-1.7, 1.16, 43.34], [-12.98, 7.97, 42.68], [-11.66, 8.74, 42.14], [-3.16, 2.3, 41.52], [0.7, 6.27, 41.0], [0.97, 4.8, 40.39], [-0.43, 4.14, 39.92], [-2.83, 3.34, 39.13], [-1.46, 4.07, 38.67], [0.25, 0.85, 38.18], [-0.77, 3.21, 37.48], [-0.43, 1.71, 36.99], [-1.8, 0.99, 36.53], [0.6, 1.77, 35.75], [-11.75, 8.78, 35.29], [-3.18, 2.42, 34.79], [0.6, 6.35, 34.1], [0.94, 4.85, 33.61], [-0.43, 4.13, 33.14], [-2.83, 3.34, 32.37], [-1.46, 4.07, 31.9], [0.26, 0.86, 31.43], [-0.69, 3.27, 30.73], [-0.45, 1.75, 30.29], [-1.92, 1.19, 29.97], [0.52, 1.74, 29.0], [-11.84, 8.73, 28.48], [-2.84, 2.56, 27.84], [0.69, 6.37, 27.68], [0.55, 4.9, 27.04], [-0.98, 4.29, 27.13]], "largest_force_eV_per_A": 0.074}, "notes_on_the_results": {"warnings": ["Sr₂TiO₄'s bare levels, and so the dipole, are those of its partly filled plane, and may be far from a real surface's. So may the line-up, where the crystals hardly bond.", "The joined cell has rearranged, moving an atom of O in Sr₂TiO₄ by 2.6 Å and an atom of O in SiO₂ by 2.8 Å, and another search could end elsewhere.", "Alone, the slab of SiO₂ has rearranged, moving an atom of O by 2.7 Å. Its bare levels are that slab's, and the work is measured against it.", "The joined cell is the search's own, and wasn't started again from the lower bare film, so it may not be the lowest. A lower one would have a higher work, and could have another line-up and dipole.", "The comparison with measurements had each search's own bare slabs and joined cell, so it doesn't test a work that is found this way."]}, "run_times": ["structure search with the learned potential PET-MAD and D3 (279 atoms): 1,083 s on 16 vCPUs (AMD EPYC).", "r²SCAN+rVV10 potentials and edges of a bulk crystal in our DFT code, 2 runs (6 to 7 atoms): 4 to 6 s each on 16 vCPUs (AMD EPYC).", "HSE06 band edges of a bulk crystal in our DFT code, 2 runs (6 to 7 atoms): 5 to 8 s each on 16 vCPUs (AMD EPYC).", "r²SCAN+rVV10 relaxation of a slab in our DFT code, 3 runs (132 to 279 atoms): 126 to 1,672 s each on 16 vCPUs (AMD EPYC).", "r²SCAN+rVV10 single point of a slab in our DFT code, 3 runs (132 to 279 atoms): 81 to 672 s each on 16 vCPUs (AMD EPYC).", "r²SCAN+rVV10 relaxation of the film that starts from the table's slab in our DFT code (132 atoms): 259 s on 16 vCPUs (Intel Xeon).", "r²SCAN+rVV10 single point of the film that starts from the table's slab in our DFT code (132 atoms): 76 s on 16 vCPUs (Intel Xeon).", "HSE06 band edges of Sr₂TiO₄, at listed points and over the zone, in our DFT code (7 atoms): 10 s on 16 vCPUs (AMD EPYC).", "HSE06 band edges of SiO₂, at listed points and over the zone, in our DFT code (6 atoms): 9 s on 16 vCPUs (AMD EPYC)."]}